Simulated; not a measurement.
{"material": "amorphous Si₇₆Al₁₇Mg₇ oxide", "family": "silicate, aluminate and oxynitride glasses", "design": {"Al": 17, "Mg": 7, "Sr": 0, "La": 0, "Y": 0, "Sc": 0, "Ta": 0, "Ti": 0, "nitrogen": 0}, "nominal_atomic_percent": {"Si": 26.71, "Al": 5.97, "Mg": 2.46, "O": 64.85}, "method": "One small cell of this glass, which a learned potential quenched from the melt. r²SCAN in the DFT code relaxed the atoms without spin, in a cell whose volume the potential had set, and HSE06 was run on the result. A gap lies between a cell's highest filled and lowest empty levels at Γ, so tail and defect states count. The formation energy is from the elements' crystals and O₂ and N₂ molecules, with no correction. The quench is many orders of magnitude faster than any real melt's, and the glass has no hydrogen or pores, so a deposited film may be denser or lighter. This composition may crystallise or unmix when it is really melted.", "check_against_measurements": "None of these values has been checked against measurements.", "atoms_in_the_cell": {"Al": 4, "Mg": 2, "O": 52, "Si": 22}, "shows_crystalline_order": false, "formation_energy_ev_per_atom": -2.937, "r2scan_gap_ev": 4.729, "hse06_gap_ev": 5.809, "relaxation": {"converged": true, "steps": 5, "energy_change_ev": -0.096, "largest_force_left_ev_per_angstrom": 0.049}, "structure_from_the_learned_potential": {"cubic_cell_side_angstrom": 10.552, "positions_angstrom": {"Al": [[5.081, 2.862, 10.2], [9.851, 10.491, 2.471], [5.146, 2.511, 6.502], [5.137, 8.804, 1.276]], "Mg": [[5.056, 4.74, 4.556], [7.506, 0.967, 0.998]], "O": [[0.925, 9.61, 6.408], [8.197, 10.113, 2.946], [2.702, 6.822, 6.097], [9.936, 1.673, 2.212], [1.194, 3.637, 2.064], [3.817, 9.847, 1.565], [8.106, 6.468, 2.02], [0.302, 2.485, 10.387], [2.84, 9.863, 8.293], [2.914, 5.574, 1.57], [8.163, 9.372, 9.173], [1.811, 1.09, 1.501], [0.659, 5.197, 6.173], [4.463, 8.959, 6.616], [7.557, 6.268, 9.306], [4.077, 1.637, 0.295], [9.253, 5.01, 0.229], [6.768, 2.235, 9.951], [0.304, 3.317, 7.912], [6.509, 1.989, 2.262], [4.941, 7.148, 5.003], [0.888, 0.944, 8.261], [5.842, 0.12, 4.008], [6.811, 6.813, 6.946], [1.963, 5.438, 3.924], [0.268, 9.127, 9.0], [8.181, 4.003, 8.486], [2.721, 8.906, 4.593], [6.73, 2.314, 7.217], [3.948, 1.572, 2.933], [4.895, 5.811, 8.427], [0.279, 6.112, 2.007], [5.452, 5.612, 2.671], [10.217, 5.743, 8.509], [8.957, 1.598, 8.706], [5.487, 2.75, 4.68], [5.591, 10.449, 8.48], [4.425, 3.208, 8.589], [7.189, 8.729, 5.113], [4.844, 7.168, 0.807], [6.283, 8.267, 2.745], [4.153, 1.087, 6.673], [9.566, 10.16, 0.712], [0.345, 9.87, 3.711], [6.365, 9.8, 0.429], [4.366, 4.221, 6.358], [7.108, 6.217, 4.403], [0.511, 7.517, 4.845], [9.605, 7.632, 0.201], [2.365, 4.959, 8.178], [5.834, 8.083, 9.064], [4.998, 4.434, 0.392]], "Si": [[8.824, 5.256, 9.232], [1.564, 5.171, 2.357], [1.237, 9.965, 7.979], [6.522, 7.311, 5.48], [6.251, 6.669, 8.464], [10.51, 2.081, 8.867], [9.479, 6.334, 1.142], [6.942, 9.552, 3.73], [5.501, 1.656, 3.442], [1.421, 6.24, 5.236], [1.081, 9.062, 4.867], [7.592, 2.497, 8.542], [4.243, 10.303, 7.54], [6.543, 9.483, 9.375], [3.67, 8.03, 5.585], [9.551, 9.095, 10.042], [4.499, 5.672, 1.241], [6.764, 6.615, 2.85], [3.942, 4.597, 7.911], [3.434, 0.871, 1.539], [0.661, 2.24, 1.409], [0.789, 4.825, 7.739]]}}, "structure_relaxed_by_dft": {"cubic_cell_side_angstrom": 10.552, "positions_angstrom": {"Al": [[5.08, 2.839, 10.209], [9.858, 10.512, 2.471], [5.152, 2.477, 6.519], [5.113, 8.815, 1.298]], "Mg": [[5.13, 4.676, 4.568], [7.512, 1.023, 1.003]], "O": [[0.946, 9.597, 6.412], [8.198, 10.132, 2.955], [2.704, 6.832, 6.074], [9.912, 1.691, 2.185], [1.171, 3.647, 2.029], [3.806, 9.854, 1.624], [8.095, 6.481, 2.015], [0.307, 2.478, 10.37], [2.834, 9.846, 8.307], [2.919, 5.563, 1.593], [8.143, 9.366, 9.177], [1.797, 1.089, 1.511], [0.664, 5.214, 6.172], [4.481, 8.953, 6.634], [7.576, 6.263, 9.259], [4.09, 1.61, 0.31], [9.231, 5.016, 0.223], [6.78, 2.217, 9.947], [0.305, 3.318, 7.892], [6.484, 1.985, 2.265], [4.941, 7.19, 4.981], [0.913, 0.944, 8.251], [5.805, 0.102, 3.991], [6.793, 6.834, 6.924], [1.918, 5.437, 3.916], [0.253, 9.129, 8.993], [8.206, 3.98, 8.492], [2.729, 8.934, 4.605], [6.739, 2.287, 7.223], [3.927, 1.601, 2.947], [4.906, 5.796, 8.405], [0.263, 6.128, 1.997], [5.468, 5.599, 2.686], [10.235, 5.73, 8.51], [8.974, 1.584, 8.702], [5.51, 2.709, 4.694], [5.579, 10.447, 8.514], [4.449, 3.203, 8.583], [7.201, 8.771, 5.13], [4.853, 7.166, 0.828], [6.275, 8.274, 2.765], [4.143, 1.068, 6.692], [9.559, 10.158, 0.706], [0.362, 9.899, 3.709], [6.344, 9.792, 0.436], [4.389, 4.209, 6.351], [7.121, 6.253, 4.408], [0.517, 7.534, 4.83], [9.579, 7.63, 0.187], [2.38, 4.941, 8.164], [5.816, 8.067, 9.073], [5.003, 4.426, 0.409]], "Si": [[8.838, 5.246, 9.215], [1.541, 5.173, 2.35], [1.236, 9.962, 7.979], [6.516, 7.352, 5.468], [6.249, 6.671, 8.448], [10.524, 2.071, 8.846], [9.466, 6.333, 1.128], [6.95, 9.578, 3.741], [5.481, 1.644, 3.436], [1.417, 6.255, 5.228], [1.088, 9.08, 4.859], [7.606, 2.473, 8.54], [4.236, 10.293, 7.566], [6.529, 9.467, 9.397], [3.667, 8.053, 5.588], [9.542, 9.102, 10.033], [4.498, 5.66, 1.25], [6.76, 6.63, 2.852], [3.956, 4.578, 7.9], [3.42, 0.879, 1.563], [0.653, 2.24, 1.391], [0.802, 4.82, 7.729]]}}, "run_times": ["a learned potential's quench at 7 K/ps in LAMMPS, 4 melts to a run, 4 runs (401 atoms): 4,045 to 4,812 s each on 4 vCPUs (AMD EPYC).", "a learned potential's quench of 6 small cells in LAMMPS (77 atoms): 207 s on 4 vCPUs (AMD EPYC).", "r²SCAN relaxation, 6 runs (77 to 82 atoms): 17 to 160 s each on 16 vCPUs (AMD EPYC, Intel Xeon).", "r²SCAN single point, 6 runs (77 to 82 atoms): 8 to 16 s each on 16 vCPUs (Intel Xeon).", "HSE06 single point, 6 runs (77 to 82 atoms): 17 to 57 s each on 16 vCPUs (AMD EPYC, Intel Xeon)."]}